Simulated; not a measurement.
{"series": "Adsorption of the carboxylic acids, RCOOH, on TiN(111), with a full layer of NH in the places of the next N", "what_changes": "the group R", "about": "These values are gathered from the members' own records, and the series may have further members that aren't given here. A pair of members is compared in the methods that have both. The methods disagree on it if two put it in opposite orders, each by more than any stated margin, and it's otherwise too close to tell if one is within that margin. Signs are counted likewise. A percentage is null where the mean size is within the margin. Agreement between methods doesn't show that they're right.", "quantities": [{"quantity": "adsorption energy, in eV", "methods_and_checks": ["Plane-wave PAW DFT, with one adsorbate in a periodic slab's cell. A learned potential proposed the poses, r²SCAN+rVV10 relaxed the best, and the other functionals took its lowest structure, which they relaxed again on metals and left as it was elsewhere, so another form may be lower in them. Each value is for the lowest structure found in which the adsorbate stays whole, counted from the clean slab and the free adsorbate, and is negative for binding. A member that reacted in every start, or in effect in its lowest structure, is missing. Reactions weren't searched for and no barrier was calculated, so a member with no remark on a lower product may be only metastable too. Members can also differ in their cell, as each one's coverage shows, and unlike surfaces in their slab's thickness and in how fully they're ended."], "members": [{"member": "HCOOH", "note": "1.1 per nm²; hydrogen-bonded; its class is unchecked against measurements", "r²SCAN+rVV10": -0.57, "rev-vdW-DF2": -0.49, "vdW-DF2": -0.38}, {"member": "AcOH", "note": "1.1 per nm²; hydrogen-bonded; its class is unchecked against measurements", "r²SCAN+rVV10": -0.57, "rev-vdW-DF2": -0.49, "vdW-DF2": -0.39}, {"member": "EtCOOH", "note": "1.1 per nm²; hydrogen-bonded; its class is unchecked against measurements", "r²SCAN+rVV10": -0.58, "rev-vdW-DF2": -0.49, "vdW-DF2": -0.39}, {"member": "tBuCOOH", "note": "1.1 per nm²; hydrogen-bonded; its class is unchecked against measurements", "r²SCAN+rVV10": -0.67, "rev-vdW-DF2": -0.56, "vdW-DF2": -0.48}, {"member": "CF3COOH", "note": "1.1 per nm²; hydrogen-bonded; its class is unchecked against measurements", "r²SCAN+rVV10": -0.69, "rev-vdW-DF2": -0.6, "vdW-DF2": -0.45}], "agreement": {"margin": 0.05, "all methods": {"on_each_member's_sign": {"agree": 5, "disagree": 0}, "on_each_pair's_order": {"agree": 6, "disagree": 0, "too_close_to_tell": 4}}, "rev-vdW-DF2 against r²SCAN+rVV10": {"on_each_member's_sign": {"agree": 5, "disagree": 0}, "on_each_pair's_order": {"agree": 6, "disagree": 0, "too_close_to_tell": 4}, "mean_difference": 0.09, "mean_absolute_difference_as_percent_of_the_mean_size": 14.6, "mean_absolute_difference_in_changes_between_members_as_percent_of_their_mean_size": 20.6}, "vdW-DF2 against r²SCAN+rVV10": {"on_each_member's_sign": {"agree": 5, "disagree": 0}, "on_each_pair's_order": {"agree": 6, "disagree": 0, "too_close_to_tell": 4}, "mean_difference": 0.198, "mean_absolute_difference_as_percent_of_the_mean_size": 32.1, "mean_absolute_difference_in_changes_between_members_as_percent_of_their_mean_size": 35.3}}}]}